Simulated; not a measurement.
{"material": "LuGe2", "structure_type": "space group Cmcm", "space_group": "Cmcm (63)", "method": "Plane-wave PAW DFT, on a perfect, fully ordered crystal. r²SCAN, PBEsol and RPBE each relaxed it at 0 K within its space group, and searched its primitive cell for a lower electronic or magnetic state. Each keeps its own lattice. The main method is r²SCAN, whose lattice and moments any further method takes, with no such search. Spin–orbit coupling is left out unless it's named. The values are thermal means at 295 K over the interpolated bands' Fermi surface, of both spins. ρλ is the resistivity times the mean free path if every state has the same path, and at equal specularity and reflection a lower one usually means that walls and grain boundaries cost less. Its mean is that of the mean conductivity. The ballistic conductance is per area of the named plane. Sheets are counted in the double-zone scheme where the space group sticks bands together. A separate HSE06 run did search for a lower state, and the doubts give its result. These values have no lab check of their own.", "conventional_cell_by_method": {"r²SCAN": {"a_A": 3.9479, "b_A": 15.8008, "c_A": 3.8399}, "PBEsol": {"a_A": 3.9572, "b_A": 15.2164, "c_A": 3.8367}, "RPBE": {"a_A": 4.0576, "b_A": 15.785, "c_A": 3.9185}}, "primitive_cell_in_r²SCAN": {"vectors_A": [[1.9739, -7.9004, 0.0], [1.9739, 7.9004, 0.0], [0.0, 0.0, 3.8399]], "fractional_sites": [["Lu", 0.8951, 0.1049, 0.25], ["Lu", 0.1049, 0.8951, 0.75], ["Ge", 0.5521, 0.4479, 0.25], ["Ge", 0.4479, 0.5521, 0.75], ["Ge", 0.2528, 0.7472, 0.25], ["Ge", 0.7472, 0.2528, 0.75]]}, "by_method": {"r²SCAN": {"rho_lambda_1e-16_ohm_m2": {"along a": 12.2, "along b": 22.9, "along c": 9.42, "mean": 12.9}, "ballistic_conductance_1e15_S_m2": {"(001)": 0.718, "(100)": 0.612, "(010)": 0.389, "(110)": 0.604, "(101)": 0.641, "(011)": 0.708, "(111)": 0.635, "mean over all planes": 0.58}, "area_of_both_spins_per_A2": 23.6, "mean_speed_1e5_m_s": 8.85, "states_per_eV_and_atom": 0.377}, "PBEsol": {"rho_lambda_1e-16_ohm_m2": {"along a": 13.3, "along b": 18.8, "along c": 9.48, "mean": 12.8}, "ballistic_conductance_1e15_S_m2": {"(001)": 0.712, "(100)": 0.584, "(010)": 0.447, "(110)": 0.578, "(101)": 0.629, "(011)": 0.706, "(111)": 0.624, "mean over all planes": 0.585}, "area_of_both_spins_per_A2": 23.8, "mean_speed_1e5_m_s": 8.62, "states_per_eV_and_atom": 0.36}, "RPBE": {"rho_lambda_1e-16_ohm_m2": {"along a": 13.4, "along b": 20.4, "along c": 9.53, "mean": 13.1}, "ballistic_conductance_1e15_S_m2": {"(001)": 0.708, "(100)": 0.574, "(010)": 0.416, "(110)": 0.569, "(101)": 0.622, "(011)": 0.699, "(111)": 0.616, "mean over all planes": 0.571}, "area_of_both_spins_per_A2": 23.3, "mean_speed_1e5_m_s": 8.49, "states_per_eV_and_atom": 0.391}, "r²SCAN with spin–orbit coupling": {"rho_lambda_1e-16_ohm_m2": {"along a": 12.3, "along b": 23.1, "along c": 9.5, "mean": 13.0}, "ballistic_conductance_1e15_S_m2": {"(001)": 0.713, "(100)": 0.607, "(010)": 0.385, "(110)": 0.6, "(101)": 0.637, "(011)": 0.702, "(111)": 0.631, "mean over all planes": 0.575}, "area_of_both_spins_per_A2": 23.4, "mean_speed_1e5_m_s": 8.78, "states_per_eV_and_atom": 0.377}, "LAK": {"rho_lambda_1e-16_ohm_m2": {"along a": 12.1, "along b": 22.7, "along c": 9.59, "mean": 13.0}, "ballistic_conductance_1e15_S_m2": {"(001)": 0.709, "(100)": 0.613, "(010)": 0.391, "(110)": 0.606, "(101)": 0.637, "(011)": 0.699, "(111)": 0.63, "mean over all planes": 0.577}, "area_of_both_spins_per_A2": 23.5, "mean_speed_1e5_m_s": 9.02, "states_per_eV_and_atom": 0.366}, "TASK": {"rho_lambda_1e-16_ohm_m2": {"along a": 11.9, "along b": 23.2, "along c": 9.25, "mean": 12.8}, "ballistic_conductance_1e15_S_m2": {"(001)": 0.732, "(100)": 0.621, "(010)": 0.386, "(110)": 0.613, "(101)": 0.651, "(011)": 0.721, "(111)": 0.644, "mean over all planes": 0.587}, "area_of_both_spins_per_A2": 23.9, "mean_speed_1e5_m_s": 9.6, "states_per_eV_and_atom": 0.357}, "HSE06": {"rho_lambda_1e-16_ohm_m2": {"along a": 12.2, "along b": 22.8, "along c": 9.42, "mean": 12.9}, "ballistic_conductance_1e15_S_m2": {"(001)": 0.718, "(100)": 0.61, "(010)": 0.387, "(110)": 0.603, "(101)": 0.642, "(011)": 0.708, "(111)": 0.635, "mean over all planes": 0.58}, "area_of_both_spins_per_A2": 23.6, "mean_speed_1e5_m_s": 9.99, "states_per_eV_and_atom": 0.331}}, "mean_rho_lambda": {"range_across_methods_as_percent_of_their_mean": 2.7, "over_copper's_in_the_same_functional": {"r²SCAN": 1.97, "PBEsol": 1.97, "RPBE": 1.9, "r²SCAN with spin–orbit coupling": 1.98, "LAK": 1.97, "TASK": 1.94, "HSE06": 1.96}}, "sheets_in_r²SCAN_at_0_K_with_at_least_1_percent_of_the_area": [{"copies": 1, "form": "open", "percent_of_the_area": 75.0, "mean_speed_1e5_m_s": 9.08}, {"copies": 2, "form": "closed, around holes", "percent_of_the_area": 19.0, "mean_speed_1e5_m_s": 7.77}, {"copies": 1, "form": "open", "percent_of_the_area": 4.3, "mean_speed_1e5_m_s": 10.1}], "percent_of_the_projected_states_within_0.1_eV_of_the_Fermi_level_in_r²SCAN": {"Lu s": 1, "Lu p": 1, "Lu d": 41, "Ge s": 5, "Ge p": 52, "Ge d": 1}, "notes_on_the_results": {"doubts": ["In HSE06 the program warned of a possible lower state, with a gap or unpaired spins, though true metals can get that warning too. A search of the primitive cell found none."]}, "run_times": ["r²SCAN relaxation of the crystal, with a search for lower electronic states, in the DFT code (6 atoms): 260 s on 32 vCPUs (AMD EPYC 9755).", "PBEsol relaxation of the crystal, with a search for lower electronic states, in the DFT code (6 atoms): 196 s on 32 vCPUs (Intel Xeon).", "RPBE relaxation of the crystal, with a search for lower electronic states, in the DFT code (6 atoms): 101 s on 32 vCPUs (AMD EPYC).", "r²SCAN Fermi surface, in the DFT code (6 atoms): 142 s on 16 vCPUs (Intel Xeon).", "PBEsol Fermi surface, in the DFT code (6 atoms): 28 s on 16 vCPUs (AMD EPYC 9755).", "RPBE Fermi surface, in the DFT code (6 atoms): 41 s on 16 vCPUs (Intel Xeon).", "r²SCAN with spin–orbit coupling Fermi surface, in the DFT code (6 atoms): 148 s on 16 vCPUs (Intel Xeon 6975P-C).", "LAK Fermi surface, in the DFT code (6 atoms): 63 s on 16 vCPUs (Intel Xeon).", "TASK Fermi surface, in the DFT code (6 atoms): 56 s on 16 vCPUs (Intel Xeon).", "HSE06 Fermi surface, in the DFT code (6 atoms): 117 s on 16 vCPUs (AMD EPYC 9755).", "HSE06 Fermi surface after a search for lower electronic states, in the DFT code (6 atoms): 222 s on 16 vCPUs (AMD EPYC 9R45)."]}